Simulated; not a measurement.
{"reaction": "Ti(N(CH3)2)2Cl2 + AlCl3 → Ti(N(CH3)2)Cl3 + Al(N(CH3)2)Cl2", "what": "Exchange of ligands in the gas: N(CH3)2 on Ti changes places with Cl on the Al of AlCl3.", "about": "One reaction of two uncharged molecules in the gas. The first is a precursor for atomic layer or chemical vapour deposition, a fragment of one or the product of its earlier exchanges, and the other a co-reactant, etchant, by-product or radical that it may meet. Such reactions run where doses overlap, and are only analogues of those on a surface. The reaction was listed by rule, so the same pair may react faster in another way, and its molecules may never have been made. Each is taken as a monomer, though some, such as BH3 and many of Al's, dimerise. Formulas show which atoms are joined, and no multiple bonds.", "method": {"program": "PySCF 2.15.1, in Gaussian basis sets with density fitting. Elements beyond Kr have scalar-relativistic core potentials, and lighter ones no relativity.", "search": "The learned potential OrbMol-v2 searched each molecule's shapes, conformers and spins. It sought the path from random guesses with the bonds half made, and by drawing the free molecules together, and followed each saddle down on both sides. Isomers of one complex are taken to interconvert freely.", "structures": "The lowest few forms of each molecule and the lowest path's saddles were relaxed in ωB97X-D3(BJ), in def2-TZVP with def2-SVP on C and H. So were that path's intermediates, and the reactants' complex and the deepest one where the potential binds them by over 34 kJ/mol, in one whole spin. That functional also gave the harmonic vibrations (by finite differences), the dipoles, the Mayer bond orders and the Hirshfeld charges, whose free atoms are spherical, spin-restricted Hartree–Fock ones.", "energies": "Single points on those structures in def2-TZVPD, with no counterpoise correction. ωB97M-V is the main method, and each molecule has the spin that is lowest in it. Open shells are unrestricted, and so is a singlet saddle, pair's complex or molecule with a partly filled d shell, where ωB97X-D3(BJ) finds that lower. Those states were tested for stability only in that functional, from which the others start. The d⁰ molecules of Cr, Ru and Os were tested too, unless a doubt says otherwise, but are taken as open shells only where all four functionals prefer that by 8 kJ/mol or more, since exact exchange favours it. Other singlet molecules are restricted and untested. r²SCAN has no exact exchange, and usually puts barriers too low. Spin–orbit coupling is left out, but for the levels of free O, OH and halogen atoms, which are from separate first-order PBE0 runs in our DFT code.", "CCSD(T)": "On restricted Hartree–Fock orbitals with a frozen core, in def2-TZVPP, plus MP2's change on going to def2-QZVPP. It isn't extrapolated to a complete basis. Transition metals' outer s and p shells, and the d shells of Ga to Br and In to I, are correlated in these valence bases with no counterpoise correction, which overbinds their saddles and complexes (by up to 26 kJ/mol, or 39%, in a few tests in MP2).", "thermal_terms": "Ideal gases at 1 bar, of rigid rotors with unscaled harmonic vibrations, each in one conformer. The entropy of modes under about 100 cm⁻¹ is damped by Grimme's formula. All the methods share these terms.", "rates": "Transition-state theory from the free reactants over each saddle, with Eckart's tunnelling. That is in series with their meeting, as hard spheres 5 Å across, and with the products' parting, by detailed balance with such a meeting (or for a single product, with its falling apart at kT/h). They're forward rates, in the limit of high pressure, with any complex in a steady state. An error of 10 kJ/mol changes one eightfold at 300 °C. The shared entropies' error can be tenfold too, and isn't in the spread."}, "known_errors": ["Against measurements on small molecules, ωB97M-V missed three of our five marks. Its reaction enthalpies are off by 7 kJ/mol on average (8%) in 27 cases with no transition metal, which passed, and by 20 (24%) in 14 with one, which missed. Its 16 rates of abstraction are off threefold on average, which passed. Its 12 other rates are off twentyfold, and their changes between like cases by 106%, which missed. The worst are its only two of transition metals: Ti(NMe2)4 with NH3 is ten million times too slow, for no known reason, and Fe(CO)4 with H2, which changes spin, 20,000 times too fast. Its 20 activation energies are off by 7 kJ/mol (42%), which missed. In that order CCSD(T), which lacks that Ti case, is off by 6%, 16%, elevenfold, eightfold and 21%. Four more cases have no calculated rate. Nearly all the rates are of silanes and germanes, and none is of Mo, W, Ru, Rh or Ir, nor of an exchange between centres, a silylation, an addition to an oxo or a transfer of O.", "In 47 random cases with a rate, most of them small, a separate search from other random starts gave one over ten times higher in 1 (2%), by 300,000 times, and over ten times lower in 2.", "DFT refines only the potential's lowest saddle for a stage, unless that fails. "], "molecules": {"Ti(N(CH3)2)2Cl2": {"spin": "singlet", "reacting_bonds": ["Ti–N 1.84 Å, order 1.15"], "dipole_D": 4.69, "symmetry_number": 1}, "AlCl3": {"spin": "singlet", "reacting_bonds": ["Al–Cl 2.07 Å, order 1.27"], "charges_e": ["Al +0.54"], "dipole_D": 0.0, "symmetry_number": 6}, "Ti(N(CH3)2)Cl3": {"spin": "singlet", "reacting_bonds": ["Ti–Cl 2.20 Å, order 1.08"], "dipole_D": 4.41, "symmetry_number": 1}, "Al(N(CH3)2)Cl2": {"spin": "singlet", "reacting_bonds": ["Al–N 1.75 Å, order 1.25"], "charges_e": ["Al +0.55"], "dipole_D": 2.37, "symmetry_number": 2}}, "reaction_enthalpy_at_298_K_kJ_mol": {"ωB97M-V": 2.8, "PW6B95-D3(BJ)": 0.4, "PBE0-D3(BJ)": 2.2, "r²SCAN-D4": 1.1, "CCSD(T)": 8.5, "range": "8.1 kJ/mol, of values near zero", "signs": "too near zero to tell"}, "of_which_zero_point_kJ_mol": 1.7, "reaction_entropy_at_298_K_J_mol_K": 2.1, "ωB97M-V_reaction_free_energy_at_1_bar_kJ_mol": {"100 °C": 2.0, "200 °C": 1.7, "300 °C": 1.3, "400 °C": 1.0}, "paths": [{"whole_spin": "singlet", "tries": 80, "path": "The lowest found. A lower one may exist.", "stages": [{"no_barrier": "On the potential the free products can fall together into the reactants' complex with no barrier. ωB97X-D3(BJ) single points at 22 places on that approach, from +3 to -173 kJ/mol over those molecules in their lowest spins, show none over 4 kJ/mol, though one between two of them wouldn't show, and that functional and basis tend to bind more than ωB97M-V does."}], "lowest_complexes_found": [{"what": "a partly reacted form", "enthalpy_over_the_free_reactants_at_298_K_kJ_mol": {"ωB97M-V": -153.1, "PW6B95-D3(BJ)": -158.0, "PBE0-D3(BJ)": -152.3, "r²SCAN-D4": -145.8, "range": "12.2 kJ/mol, 8% of their mean size", "signs": "agree"}, "entropy_at_298_K_J_mol_K": -204.9, "parting": ["Ti–N 2.09 Å, order 0.62", "Al–Cl 2.17 Å, order 0.84"], "forming": ["Ti–Cl 2.65 Å, order 0.47", "Al–N 1.91 Å, order 0.69"], "charge_on_the_first_reactants_atoms_e": 0.15}]}], "rates": {"no_saddle": "The methods enter only by the reaction's free energy, so their agreement says nothing of the rate's error.", "°C": [100, 200, 300, 400], "log10_rate_constant_cm3_per_molecule_and_s": {"ωB97M-V": [-10.1, -10.0, -9.9, -9.8], "PW6B95-D3(BJ)": [-9.9, -9.8, -9.8, -9.7], "PBE0-D3(BJ)": [-10.0, -9.9, -9.9, -9.8], "r²SCAN-D4": [-9.9, -9.9, -9.8, -9.8], "CCSD(T)": [-10.7, -10.4, -10.2, -10.1], "range": [0.8, 0.6, 0.4, 0.4]}, "ωB97M-V_log10_chance_per_collision": [-0.5, -0.4, -0.4, -0.3], "ωB97M-V_limited_at_300_°C_by": "the products' parting, so this is only a ceiling, and the need to line up can make the real rate far lower"}, "doubts": ["Some of these results are doubtful; see the notes after them."], "notes_on_the_results": {"doubts": ["At 100 °C and 1 bar a complex's free energy in ωB97M-V is 76 kJ/mol under both the free reactants' and the products'. So once collisions have cooled it the pair can be held there, and the products may come far more slowly than this rate, which counts only free reactants."]}, "run_times": ["search over shapes, conformers and spins, with the learned potential OrbMol-v2, 4 runs (4 to 21 atoms): 13 to 84 s each on 4 vCPUs (AMD EPYC).", "ωB97X-D3(BJ) relaxations and vibrations, and single points in four functionals, in PySCF, 3 runs (12 to 21 atoms): 352 to 2,539 s each on 8 vCPUs (AMD EPYC).", "ωB97X-D3(BJ) relaxations and vibrations, and single points in four functionals, in PySCF (4 atoms): 68 s on 4 vCPUs (AMD EPYC).", "search for a reaction's path, with the learned potential OrbMol-v2 (25 atoms): 1,068 s on 16 vCPUs (AMD EPYC).", "ωB97X-D3(BJ) single points along a path, in PySCF (25 atoms): 1,792 s on 32 vCPUs (AMD EPYC).", "ωB97X-D3(BJ) relaxation of a complex, its vibrations, and single points in four functionals, in PySCF (25 atoms): 4,829 s on 32 vCPUs (AMD EPYC).", "CCSD(T) in a triple-zeta basis, and MP2 in that and a quadruple-zeta one, in PySCF (21 atoms): 10,412 s on 32 vCPUs (AMD EPYC).", "CCSD(T) in a triple-zeta basis, and MP2 in that and a quadruple-zeta one, in PySCF (4 atoms): 81 s on 4 vCPUs (AMD EPYC).", "CCSD(T) in a triple-zeta basis, and MP2 in that and a quadruple-zeta one, in PySCF, 2 runs (12 to 13 atoms): 527 to 3,004 s each on 16 vCPUs (AMD EPYC)."]}